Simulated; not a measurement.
{"formula": "CsGdCl4", "space_group": "P-1", "property": "effective masses", "method": {"name": "r²SCAN+rVV10 without spin–orbit coupling or phonons, as the bare bands' conductivity masses, averaged over each edge's carriers at 300 K", "program": "The DFT code and BoltzTraP2 26.3.1"}, "notes": ["A carrier's mass is the harmonic mean over directions.", "The distance to the next band is the least at one k-point, among the states within 0.1 eV of the edge.", "Spin–orbit coupling on its heavy atoms can change the masses markedly.", "The moments are held in their order, which a real crystal may have lost at 300 K. Another order, even of nearly the same energy, can halve or double a heavy mass.", "Values are capped at 50 mₑ. A heavier mass is only rough, and the interpolation's noise can make it far too light.", "The remaining notes are on the crystal's structure and ground state.", "The gap of a halide in r²SCAN+rVV10 is typically 25 to 35% too narrow, by our tests.", "r²SCAN+rVV10 can choose the wrong magnetic order, or give one to a crystal that really has none."], "caution": "Some of these results are doubtful; see the notes after them.", "values": {"electron_mass_mₑ": "over 50", "electron_masses_by_direction_mₑ": {"along [110]": "over 50", "at 4° from [1−10]": "over 50", "at 2° from the normal to the ab plane": "over 50"}, "electron_density_of_states_mass_mₑ": 42, "effective_density_of_conduction_states_at_300_K_per_cm3": 6.7e+21, "distance_to_the_next_conduction_band_of_its_spin_eV": 0.01, "hole_mass_mₑ": 5.1, "hole_masses_by_direction_mₑ": {"at 3° from [110]": 2.6, "at 10° from [1−10]": 5.8, "at 11° from the normal to the ab plane": 26}, "hole_density_of_states_mass_mₑ": 7.9, "effective_density_of_valence_states_at_300_K_per_cm3": 5.6e+20, "distance_to_the_next_valence_band_of_its_spin_eV": 0.0}, "structure": {"cell": {"a": 6.461, "b": 6.852, "c": 8.365, "alpha": 90.01, "beta": 96.25, "gamma": 100.91}, "sites": [["Cs", "2i", 0.2433, 0.2786, 0.047], ["Gd", "2i", 0.1903, 0.7977, 0.4464], ["Cl", "2i", 0.0967, -0.0035, 0.7044], ["Cl", "2i", 0.1206, 0.512, 0.6825], ["Cl", "2i", 0.3062, 0.7791, 0.1504], ["Cl", "2i", 0.4124, 0.2048, 0.4322]], "relaxed_in": "r²SCAN+rVV10", "starting_structure": "a guess, made by putting other elements into another crystal's structure, and relaxing or resizing it with learned potentials"}, "ground_state": {"method": "r²SCAN+rVV10", "program": "dft", "energy_above_hull_meV_per_atom": 13, "magnetic_order": "antiferromagnetic", "kind_of_order_is_decided_in_this_method": false}, "notes_on_the_results": {"notes": ["Electrons: 290 mₑ along [110], 3200 at 4° from [1−10] and 12000 at 2° from the normal to the ab plane, with a harmonic mean of 770. Their density-of-states mass, with all bands and valleys, is 41.6 mₑ. At the edge's own wavevector, the next band of its spin lies 0.02 eV higher. Among the states within 0.1 eV of the edge, that vertical distance falls to about 0.01 eV.", "HSE06 puts a band edge in another valley, so the masses may differ from these.", "The conduction bottom is probably gadolinium's empty 4f level, as it chiefly was in 161 of the 162 similar crystals with such heavy electrons whose edges we analysed. The electrons' masses then depend strongly on where that level falls, and in one repeat a second code's was nearly three times as heavy.", "The magnetic cell is twice as large as the crystal's primitive cell. That folds the bands, so the next band can be the same one, brought from another wavevector.", "The interpolation failed our checks on a uniform k-mesh of 75 points, so these masses are from one of 200, with any finer points near the band edges.", "The remaining notes are on the crystal's structure and ground state.", "Learned potentials relaxed some other structures of this formula and put them higher, and DFT didn't calculate them, so one may still be lower.", "The magnetic order is undecided, since the lowest states are too close to rank with confidence."], "on_the_method": {"known_error": "We have no test on magnets or on bands as narrow as its electrons' and holes', whose masses depend strongly on the functional, and whose real carriers often hop as small polarons."}}, "run_times": {"this_property": ["r²SCAN+rVV10 single point with band energies, 22 runs (24 atoms, 60 k-points, spin-polarised): from 16 s (bands at 1 k-point) to 3.5 min (bands at 160 k-points) on 16 vCPUs, summing to 45 min.", "BoltzTraP2, band interpolation and Boltzmann transport (24 atoms, 52 bands, 557 irreducible k-points): 10 s on 4 vCPUs (Intel Xeon).", "BoltzTraP2, band interpolation and Boltzmann transport (24 atoms, 52 bands, 1,695 irreducible k-points): 2.5 min on 32 vCPUs (AMD EPYC).", "Together these used 13 vCPU-hours."]}}